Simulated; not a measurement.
{"material": "amorphous Si₅₇Al₃₃Y₁₀ oxide", "family": "silicate, aluminate and oxynitride glasses", "design": {"Al": 33, "Mg": 0, "Sr": 0, "La": 0, "Y": 10, "Sc": 0, "Ta": 0, "Ti": 0, "nitrogen": 0}, "nominal_atomic_percent": {"Si": 20.47, "Al": 11.85, "Y": 3.59, "O": 64.09}, "method": "One small cell of this glass, which a learned potential quenched from the melt. r²SCAN in the DFT code relaxed the atoms without spin, in a cell whose volume the potential had set, and HSE06 was run on the result. A gap lies between a cell's highest filled and lowest empty levels at Γ, so tail and defect states count. The formation energy is from the elements' crystals and O₂ and N₂ molecules, with no correction. The quench is many orders of magnitude faster than any real melt's, and the glass has no hydrogen or pores, so a deposited film may be denser or lighter. This composition may crystallise or unmix when it is really melted.", "check_against_measurements": "None of these values has been checked against measurements.", "atoms_in_the_cell": {"Al": 9, "O": 50, "Si": 16, "Y": 3}, "shows_crystalline_order": false, "formation_energy_ev_per_atom": -3.074, "r2scan_gap_ev": 4.559, "hse06_gap_ev": 5.697, "relaxation": {"converged": true, "steps": 5, "energy_change_ev": -0.078, "largest_force_left_ev_per_angstrom": 0.058}, "structure_from_the_learned_potential": {"cubic_cell_side_angstrom": 10.292, "positions_angstrom": {"Al": [[7.217, 8.693, 1.309], [6.035, 3.732, 9.47], [1.277, 6.245, 9.714], [5.083, 6.621, 2.942], [1.454, 9.291, 0.592], [9.519, 0.343, 8.666], [10.26, 9.255, 5.947], [3.099, 2.15, 4.955], [5.141, 7.735, 5.794]], "O": [[6.016, 6.217, 5.957], [9.986, 3.593, 3.562], [2.6, 7.182, 8.932], [4.576, 7.885, 4.116], [9.736, 3.614, 8.76], [5.428, 3.521, 7.743], [8.344, 7.782, 0.367], [8.031, 1.984, 2.89], [7.903, 0.203, 4.851], [6.165, 2.353, 0.312], [0.365, 1.306, 7.705], [9.855, 5.6, 0.189], [3.512, 9.395, 7.932], [0.665, 0.008, 4.732], [7.937, 0.799, 9.312], [2.889, 1.01, 3.599], [2.718, 1.375, 9.048], [0.369, 1.346, 2.477], [3.666, 7.153, 6.7], [5.86, 0.681, 3.187], [0.8, 7.58, 0.57], [4.752, 4.867, 9.899], [3.811, 6.108, 1.884], [8.148, 9.616, 2.444], [1.78, 9.444, 2.334], [6.979, 3.754, 5.567], [3.252, 9.658, 0.276], [5.908, 7.8, 1.981], [5.972, 5.162, 3.547], [0.896, 5.666, 8.057], [0.654, 5.81, 4.442], [1.21, 8.537, 6.969], [6.683, 1.374, 6.733], [7.533, 4.521, 9.795], [9.53, 7.996, 5.034], [3.978, 3.505, 1.736], [0.278, 9.988, 9.87], [8.313, 5.743, 4.61], [2.137, 3.579, 4.7], [1.948, 3.443, 7.772], [2.316, 4.956, 10.292], [5.211, 0.638, 8.95], [9.362, 3.185, 1.033], [10.232, 3.969, 6.153], [6.168, 9.961, 0.703], [8.812, 9.848, 7.076], [4.812, 2.616, 5.137], [6.217, 9.034, 6.343], [9.455, 6.835, 2.578], [2.735, 1.355, 6.42]], "Si": [[3.712, 0.104, 9.161], [9.572, 6.665, 4.199], [3.669, 4.841, 0.912], [9.05, 4.181, 10.104], [6.841, 5.271, 4.975], [1.366, 0.365, 3.351], [7.491, 0.456, 3.335], [1.891, 1.754, 7.701], [2.62, 8.108, 7.571], [0.671, 4.206, 4.698], [9.582, 7.037, 1.011], [9.556, 2.508, 2.478], [6.478, 0.862, 9.953], [0.455, 4.186, 7.649], [5.936, 2.761, 6.352], [7.323, 10.2, 6.333]], "Y": [[4.323, 9.507, 2.409], [5.659, 2.905, 2.81], [3.494, 5.206, 8.08]]}}, "structure_relaxed_by_dft": {"cubic_cell_side_angstrom": 10.292, "positions_angstrom": {"Al": [[7.233, 8.692, 1.305], [6.032, 3.721, 9.448], [1.263, 6.252, 9.719], [5.086, 6.629, 2.937], [1.444, 9.308, 0.599], [9.509, 0.344, 8.668], [10.264, 9.266, 5.928], [3.081, 2.129, 4.975], [5.143, 7.727, 5.796]], "O": [[6.002, 6.197, 5.942], [9.965, 3.587, 3.576], [2.576, 7.206, 8.938], [4.563, 7.872, 4.12], [9.709, 3.627, 8.765], [5.453, 3.495, 7.724], [8.35, 7.781, 0.356], [8.047, 1.96, 2.871], [7.935, 0.189, 4.838], [6.165, 2.367, 0.325], [0.359, 1.303, 7.712], [9.852, 5.612, 0.17], [3.505, 9.411, 7.937], [0.673, 0.049, 4.739], [7.938, 0.83, 9.325], [2.899, 0.997, 3.608], [2.702, 1.365, 9.072], [0.403, 1.357, 2.455], [3.662, 7.17, 6.714], [5.886, 0.684, 3.19], [0.8, 7.578, 0.579], [4.727, 4.834, 9.871], [3.835, 6.131, 1.847], [8.18, 9.604, 2.436], [1.766, 9.44, 2.344], [6.984, 3.733, 5.522], [3.252, 9.656, 0.285], [5.921, 7.826, 2.007], [5.984, 5.16, 3.522], [0.938, 5.64, 8.054], [0.653, 5.802, 4.457], [1.211, 8.556, 6.961], [6.679, 1.357, 6.711], [7.515, 4.529, 9.819], [9.543, 8.01, 5.0], [4.005, 3.529, 1.768], [0.262, 9.972, 9.87], [8.31, 5.762, 4.618], [2.108, 3.555, 4.722], [1.926, 3.416, 7.761], [2.315, 4.957, 0.005], [5.212, 0.658, 8.969], [9.351, 3.195, 1.038], [10.202, 3.976, 6.162], [6.182, 9.978, 0.728], [8.811, 9.837, 7.079], [4.797, 2.621, 5.132], [6.221, 9.031, 6.315], [9.449, 6.83, 2.575], [2.735, 1.333, 6.442]], "Si": [[3.715, 0.109, 9.176], [9.584, 6.668, 4.196], [3.675, 4.845, 0.904], [9.034, 4.196, 10.111], [6.842, 5.262, 4.963], [1.372, 0.367, 3.352], [7.516, 0.438, 3.322], [1.891, 1.73, 7.72], [2.613, 8.127, 7.572], [0.648, 4.201, 4.713], [9.584, 7.046, 1.012], [9.566, 2.501, 2.479], [6.477, 0.878, 9.972], [0.445, 4.162, 7.654], [5.946, 2.747, 6.328], [7.336, 10.186, 6.311]], "Y": [[4.345, 9.509, 2.419], [5.684, 2.918, 2.827], [3.431, 5.216, 8.075]]}}, "run_times": ["a learned potential's quench at 7 K/ps in LAMMPS, 4 melts to a run, 4 runs (401 atoms): 4,497 to 4,529 s each on 4 vCPUs (AMD EPYC).", "a learned potential's quench of 6 small cells in LAMMPS (78 atoms): 224 s on 4 vCPUs (AMD EPYC).", "r²SCAN relaxation, 6 runs (78 atoms): 16 to 79 s each on 16 vCPUs (AMD EPYC, Intel Xeon).", "r²SCAN single point, 6 runs (78 atoms): 6 to 12 s each on 16 vCPUs (AMD EPYC).", "HSE06 single point, 6 runs (78 atoms): 13 to 21 s each on 16 vCPUs (AMD EPYC, Intel Xeon)."]}